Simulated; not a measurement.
{"title": "Ordered monolayers of R–COOH (R = undecyl) on bare Cu(100)", "method": "Plane-wave PAW DFT in VASP 6.6.1, at 0 K with no vibrations. rev-vdW-DF2 relaxed the structures, and r²SCAN+rVV10, optB88-vdW and BEEF-vdW are single points on those. The three vdW-DFs use VASP's recommended PAW datasets at 500 eV, and r²SCAN+rVV10 harder ones at 600 eV. The single points have real-space projectors, a dipole correction and on a metal a finer mesh of k-points than the relaxations. Smearing is Gaussian, of 0.15 eV on a metal and otherwise 0.03, and energies are extrapolated to none. At each density, rigid molecules with extended chains were packed from random starts, the learned potential PET-MAD-S with D3 relaxed and varied the best of those, and DFT relaxed the lowest few. The free molecule is the lowest of up to four conformers, with its chain extended. Where a layer seemed to lie too high it had a further start, which was built from a like layer with another tail or on a like face, or came from a longer search on the potential.", "known_errors": "This kind of calculation missed our marks against measured monolayers, each of which was compared at its measured density, or else at the one with the lowest energy per molecule. For 33 layers the change of work function was off by 0.5 to 0.6 eV (69 to 87%, by the functional), mostly too negative, which is about as poor as guessing one value. Only 8 of those were measured from a clean face, and there rev-vdW-DF2 was off by 0.4 eV (56%). The tilts of 22 were off by 23° (109%), mostly too large. The thicknesses of 13 were off by 18%, and the densities of 18 by 19%, both mostly too small. The energies are unchecked. A second, harder search of 55 random layers found a packing over 0.1 eV lower for 3 of them, by up to 0.3 eV (16%). It moved their changes of work function, which depend strongly on the packing, by about 0.14 eV (12%) on average, and by up to 1.6 eV. Finer k-points moved 16 layers' energies by at most 0.02 eV (0.3% on average). The layer is a perfect crystal with at most three molecules in its cell, on a flat face. So small a cell can space the heads unevenly, which overstates a layer's crowding. A real layer has disordered chains, domains and pinholes, and may rebuild the face, as thiolates do on Cu, Ag and Au by binding adatoms. The search started from the stated form of the head, with acidic protons free to move, so another form may be lower. No barrier to forming the layer, or to its falling apart, was calculated. The energies leave out the entropy that a gas loses on binding, and any solvent, so they don't by themselves say which density forms. ", "face": {"name": "bare Cu(100)", "made": "The slab was cut from the bulk crystal, with 4 atomic layers. The lowest 2 are held at the bulk's places. It keeps the lattice constants of r²SCAN+rVV10, and was relaxed again in each layer's own cell."}, "molecule": {"formula": "C₁₂H₂₄O₂", "smiles": "OC(=O)CCCCCCCCCCC", "R": "undecyl"}, "equation": "R–COOH → RCOO* + ½ H₂", "notation": "* marks what is on the face, and a negative energy is downhill from the clean face and the gas. A tilt is from the face's normal, and the thickness runs from the clean face's highest atom to each molecule's highest, both other than H, and is averaged over the cell's molecules. The change of work function is that of the vacuum level over the face, against that under the slab.", "layers": [{"molecules_per_nm²": 5.26, "area_per_molecule_Å²": 19.0, "molecules_in_the_cell": 2, "k_points": "6×9", "energy_of_the_equation_per_molecule_eV": {"rev-vdW-DF2": -1.78, "r²SCAN+rVV10": -2.07, "optB88-vdW": -2.29, "BEEF-vdW": -1.23}, "energy_per_area_in_rev-vdW-DF2_eV_per_nm²": -9.4, "change_of_work_function_eV": {"rev-vdW-DF2": -0.92, "r²SCAN+rVV10": -0.94, "optB88-vdW": -0.86, "BEEF-vdW": -0.72}, "work_function_of_the_clean_slab_eV": {"rev-vdW-DF2": 4.82, "r²SCAN+rVV10": 4.66, "optB88-vdW": 4.85, "BEEF-vdW": 4.74}, "tilt_of_each_tail_degrees": [30, 27], "thickness_Å": 15.1, "gauche_bonds_within_the_cell's_tails": 0, "each_molecule's_bonds_to_the_face_Å": ["O–Cu 1.97, O–Cu 1.99", "O–Cu 2.03, O–Cu 2.05, O–Cu 2.10"], "packings_relaxed_with_the_potential": 78, "DFT's_other_packings_above_it_eV_per_molecule": [0.0, 0.01, 0.02]}, {"molecules_per_nm²": 4.51, "area_per_molecule_Å²": 22.2, "molecules_in_the_cell": 2, "k_points": "5×7", "energy_of_the_equation_per_molecule_eV": {"rev-vdW-DF2": -1.78, "r²SCAN+rVV10": -2.04, "optB88-vdW": -2.25, "BEEF-vdW": -1.44}, "energy_per_area_in_rev-vdW-DF2_eV_per_nm²": -8.0, "change_of_work_function_eV": {"rev-vdW-DF2": -0.76, "r²SCAN+rVV10": -0.79, "optB88-vdW": -0.75, "BEEF-vdW": -0.57}, "work_function_of_the_clean_slab_eV": {"rev-vdW-DF2": 4.81, "r²SCAN+rVV10": 4.65, "optB88-vdW": 4.85, "BEEF-vdW": 4.73}, "tilt_of_each_tail_degrees": [35, 36], "thickness_Å": 14.2, "gauche_bonds_within_the_cell's_tails": 0, "each_molecule's_bonds_to_the_face_Å": ["O–Cu 2.02, O–Cu 2.06, O–Cu 2.12", "O–Cu 1.96, O–Cu 1.98"], "packings_relaxed_with_the_potential": 80, "DFT's_other_packings_above_it_eV_per_molecule": [0.0, 0.0]}, {"molecules_per_nm²": 3.94, "area_per_molecule_Å²": 25.4, "molecules_in_the_cell": 1, "k_points": "8×9", "energy_of_the_equation_per_molecule_eV": {"rev-vdW-DF2": -1.78, "r²SCAN+rVV10": -2.09, "optB88-vdW": -2.26, "BEEF-vdW": -1.26}, "energy_per_area_in_rev-vdW-DF2_eV_per_nm²": -7.0, "change_of_work_function_eV": {"rev-vdW-DF2": -0.86, "r²SCAN+rVV10": -0.89, "optB88-vdW": -0.81, "BEEF-vdW": -0.68}, "work_function_of_the_clean_slab_eV": {"rev-vdW-DF2": 4.82, "r²SCAN+rVV10": 4.66, "optB88-vdW": 4.84, "BEEF-vdW": 4.73}, "tilt_of_each_tail_degrees": [48], "thickness_Å": 11.9, "gauche_bonds_within_the_cell's_tails": 0, "each_molecule's_bonds_to_the_face_Å": ["O–Cu 2.04, O–Cu 2.05, O–Cu 2.11"], "packings_relaxed_with_the_potential": 78, "DFT's_other_packings_above_it_eV_per_molecule": [0.01, 0.01]}], "between_the_densities": {"molecules_per_nm²_with_the_lowest_energy_per_molecule": {"rev-vdW-DF2": 4.51, "r²SCAN+rVV10": 3.94, "optB88-vdW": 5.26, "BEEF-vdW": 4.51}, "one_density_is_within_0.05_eV_of_the_lowest_in_every_method": false, "energy_of_each_added_molecule_eV": {"from 3.94 to 4.51 per nm²": {"rev-vdW-DF2": -1.8, "r²SCAN+rVV10": -1.7, "optB88-vdW": -2.2, "BEEF-vdW": -2.7}, "from 4.51 to 5.26 per nm²": {"rev-vdW-DF2": -1.8, "r²SCAN+rVV10": -2.3, "optB88-vdW": -2.5, "BEEF-vdW": 0.0}}, "note": "An added molecule's energy is a small difference between two layers, which magnifies their errors several times."}, "structure_of_one_layer": {"molecules_per_nm²": 4.51, "cell_Å": [[-7.552, 2.518, 0.0], [-2.518, -5.035, 0.0], [0.0, 0.0, 42.0]], "atoms_Å": ["Cu -6.29 -1.26 1.00 held", "Cu -5.04 0.00 2.78 held", "Cu -3.79 1.25 4.64", "Cu -5.05 -2.51 6.36", "Cu -6.29 1.26 1.00 held", "Cu -7.55 -2.52 2.78 held", "Cu -6.29 -1.25 4.63", "Cu -5.02 0.01 6.49", "Cu -3.78 -1.26 1.00 held", "Cu -2.52 0.00 2.78 held", "Cu -3.78 -3.77 4.63", "Cu -2.55 -2.51 6.51", "Cu -3.78 1.26 1.00 held", "Cu -5.04 -2.52 2.78 held", "Cu -3.75 -1.25 4.66", "Cu -2.47 0.04 6.52", "Cu -1.26 -1.26 1.00 held", "Cu 0.00 0.00 2.78 held", "Cu -8.81 -1.25 4.62", "Cu -7.56 0.04 6.47", "Cu -3.78 -3.78 1.00 held", "Cu -2.52 -2.52 2.78 held", "Cu -1.28 -1.27 4.65", "Cu -0.00 -0.02 6.33", "Cu -8.81 -1.26 1.00 held", "Cu -7.55 0.00 2.78 held", "Cu -6.29 1.24 4.65", "Cu -7.55 -2.53 6.45", "O -9.86 -0.55 8.43", "C -8.84 -1.22 8.77", "O -7.73 -1.22 8.10", "C -8.92 -2.16 9.96", "C -9.96 -1.78 11.01", "C -10.17 -2.90 12.03", "C -11.10 -2.49 13.18", "C -11.44 -3.64 14.12", "C -12.37 -3.23 15.27", "C -12.74 -4.39 16.20", "C -13.65 -3.97 17.35", "C -13.99 -5.13 18.30", "C -14.89 -4.72 19.47", "C -15.21 -5.88 20.40", "H -7.91 -2.26 10.39", "H -9.16 -3.15 9.52", "H -10.91 -1.55 10.50", "H -9.64 -0.86 11.53", "H -10.59 -3.78 11.51", "H -9.20 -3.23 12.45", "H -10.62 -1.67 13.75", "H -12.03 -2.07 12.77", "H -10.51 -4.07 14.54", "H -11.92 -4.46 13.54", "H -11.88 -2.43 15.86", "H -13.29 -2.78 14.85", "H -13.24 -5.18 15.61", "H -11.82 -4.84 16.60", "H -14.59 -3.54 16.95", "H -13.16 -3.16 17.93", "H -13.05 -5.57 18.69", "H -14.49 -5.93 17.72", "H -15.83 -4.29 19.08", "H -14.39 -3.91 20.04", "H -14.29 -6.31 20.84", "H -15.86 -5.57 21.24", "H -15.72 -6.69 19.86", "O -2.61 0.04 8.50", "C -3.75 -0.14 9.04", "O -4.88 -0.14 8.44", "C -3.78 -0.38 10.54", "C -5.06 -1.02 11.06", "C -5.06 -1.19 12.57", "C -6.35 -1.80 13.12", "C -6.35 -1.97 14.64", "C -7.64 -2.56 15.19", "C -7.63 -2.73 16.71", "C -8.93 -3.31 17.26", "C -8.94 -3.51 18.77", "C -10.25 -4.11 19.29", "C -10.25 -4.35 20.80", "H -3.62 0.61 11.02", "H -2.89 -0.99 10.80", "H -5.19 -2.01 10.57", "H -5.93 -0.41 10.75", "H -4.20 -1.82 12.88", "H -4.90 -0.21 13.05", "H -7.21 -1.17 12.82", "H -6.52 -2.79 12.64", "H -6.17 -0.98 15.11", "H -5.49 -2.61 14.93", "H -8.49 -1.92 14.90", "H -7.82 -3.55 14.72", "H -6.78 -3.38 17.00", "H -7.44 -1.75 17.19", "H -9.12 -4.29 16.77", "H -9.78 -2.66 16.97", "H -8.76 -2.53 19.27", "H -8.09 -4.16 19.07", "H -10.43 -5.06 18.77", "H -11.08 -3.44 19.02", "H -10.08 -3.41 21.35", "H -11.21 -4.77 21.14", "H -9.45 -5.05 21.09"]}, "run_times": ["rev-vdW-DF2 relaxation of a molecule in VASP, with the learned potential PET-MAD-S choosing the steps, 2 runs (38 atoms): 547 to 549 s each on 32 vCPUs (AMD EPYC).", "single points of a molecule in VASP, in rev-vdW-DF2, optB88-vdW, BEEF-vdW (38 atoms): 533 s on 32 vCPUs (AMD EPYC).", "single points of a molecule in VASP, in r²SCAN+rVV10 (38 atoms): 637 s on 32 vCPUs (AMD EPYC).", "rev-vdW-DF2 relaxation of a molecule in VASP, with the learned potential PET-MAD-S choosing the steps (2 atoms): 160 s on 8 vCPUs (AMD EPYC).", "single points of a molecule in VASP, in rev-vdW-DF2, optB88-vdW, BEEF-vdW (2 atoms): 206 s on 8 vCPUs (AMD EPYC).", "single points of a molecule in VASP, in r²SCAN+rVV10 (2 atoms): 183 s on 8 vCPUs (AMD EPYC).", "search over packings with the learned potential PET-MAD-S and D3, 2 runs (98 to 102 atoms): 622 to 681 s each on 32 vCPUs (AMD EPYC).", "rev-vdW-DF2 relaxation in VASP, with the learned potential PET-MAD-S choosing the steps, 10 runs (53 to 102 atoms): 1,579 to 3,791 s each on 32 vCPUs (AMD EPYC, Intel Xeon).", "rev-vdW-DF2 relaxation in VASP, with the learned potential PET-MAD-S choosing the steps, 8 runs (16 to 28 atoms): 561 to 1,261 s each on 16 vCPUs (AMD EPYC, Intel Xeon).", "single points in VASP, in rev-vdW-DF2, optB88-vdW, BEEF-vdW, 5 runs (53 to 102 atoms): 1,068 to 2,961 s each on 32 vCPUs (AMD EPYC).", "single points in VASP, in rev-vdW-DF2, optB88-vdW, BEEF-vdW, 5 runs (16 to 28 atoms): 1,413 to 3,176 s each on 16 vCPUs (AMD EPYC, Intel Xeon).", "single points in VASP, in r²SCAN+rVV10, 6 runs (16 to 102 atoms): 1,083 to 3,174 s each on 32 vCPUs (AMD EPYC).", "single points in VASP, in rev-vdW-DF2, with spin, 3 runs (53 to 102 atoms): 724 to 1,163 s each on 32 vCPUs (AMD EPYC, Intel Xeon).", "search over packings with the learned potential PET-MAD-S and D3 (53 atoms): 251 s on 16 vCPUs (AMD EPYC)."]}